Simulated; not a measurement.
{"formula": "Ti8IrPd3", "space_group": "P4/mmm", "property": "orbital make-up of the electronic states", "method": {"name": "r²SCAN, with Löwdin's projections of the states", "program": "our DFT code", "known_error": "In our tests on 61 crystals, our DFT code and VASP agreed within 0.05 eV on a centre and 1 point on a share nine times in ten, but another choice of orbitals often changes a share by 10 to 60% of itself, and typically moves a centre by 0.1 eV, or by 0.3 for an early metal's d and 0.7 for a metal's p."}, "notes": ["Our DFT code projects the states on free atoms' orbitals, made orthogonal by Löwdin's method, and our own script averages over energy, so counts and shares are approximate.", "A shell's centre is the mean energy of the middle 80% of its filled states, over all its element's atoms, and its marks are the means around their 10% and 90% points. Its count includes its share of the bonds, so a formally empty shell has one too.", "Energies are from the Fermi level, and states are counted down to −12 eV, or −17 for Ti 3d. A shell may have gaps between its marks, so its centre is a mean and needn't be a level. Weight in a distant band can pull a mark far out, and the centre too.", "Densities of states are of both spins, and are converged to about 5%, except beside narrow peaks and in dips. Those at the Fermi level are averaged over about 0.1 eV, so beside a steep edge they take in its tail.", "The rest of the states lies in shells that aren't named, such as most elements' outer s, or in no orbital, as between the atoms. Most metals' empty p shells aren't projected on, so their neighbours' counts and shares take in part of that weight.", "These states are calculated without spin–orbit coupling, which would split Ir 5d."], "values": {"filled_shells": {"Ti 3d": {"electrons_per_atom": 2.9, "centre_eV": -1.62, "lower_mark_eV": -4.3, "upper_mark_eV": -0.4}, "Ir 5d": {"electrons_per_atom": 8.0, "centre_eV": -3.71, "lower_mark_eV": -5.0, "upper_mark_eV": -2.0}, "Pd 4d": {"electrons_per_atom": 9.2, "centre_eV": -4.11, "lower_mark_eV": -5.0, "upper_mark_eV": -2.6}}, "states_at_the_fermi_level_per_eV_per_atom": 0.57, "mean_states_per_eV_per_atom_in_ranges_from_the_fermi_level": {"−1.5 to 0 eV": 1.05, "−0.3 to 0 eV": 0.6, "0 to 0.3 eV": 0.59, "0 to 1.5 eV": 1.33}, "shares_at_the_fermi_level_percent": {"Ti 3d": 67, "Pd 4d": 10, "Ir 5d": 4, "the rest": 20}, "states_at_the_fermi_level_per_eV_per_atom_of_its_element": {"Ti 3d": 0.57, "Ir 5d": 0.27, "Pd 4d": 0.22}}, "structure": {"cell": {"a": 3.083, "c": 19.893}, "sites": [["Ti", "2g", 0, 0, 0.1655], ["Ti", "2g", 0, 0, 0.3309], ["Ti", "2h", 0.5, 0.5, 0.0794], ["Ti", "2h", 0.5, 0.5, 0.4174], ["Ir", "1a", 0, 0, 0], ["Pd", "1b", 0, 0, 0.5], ["Pd", "2h", 0.5, 0.5, 0.2482]], "relaxed_in": "r²SCAN", "starting_structure": "a guess, made by putting other elements into another crystal's structure, and relaxing or resizing it with learned potentials"}, "ground_state": {"method": "r²SCAN", "program": "our DFT code", "energy_above_hull_meV_per_atom": 4, "magnetic_order": "none"}, "notes_on_the_results": {"notes": ["Within 1.5 eV of the Fermi level the density of states, per eV and atom and averaged over about 0.1 eV, is highest (2.30) at −0.90 eV. It stays above half of that from −1.13 to −0.68 eV. Within 1.5 eV of the Fermi level it is lowest (0.57) at −0.05 eV."]}, "run_times": {"this_property": ["Our DFT code, r²SCAN single point with density of states (12 atoms, 432 k-points, 1,764-point k-mesh for the density of states): 27 s on 16 vCPUs (AMD EPYC)."]}}